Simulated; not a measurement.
{"property": "local vibrational modes of a defect", "host": "4H-SiC", "formula": "SiC", "defect": "B on a site of C paired with O on a site of C", "symbol": "B_C–O_C", "charge": "0", "space_group_of_the_host": "P6_3mc", "series": ["Local modes of B on a site of C paired with another defect, in 4H-SiC", "Local modes of B_C–O_C in 4H-SiC, by charge", "Local modes of B_C–O_C(0) across hosts"], "method": "Every value is calculated by DFT, and not measured, in the plane-wave PAW program VASP 6.6.1, and is in the meta-GGA r²SCAN unless it's under another method's name. The cell has 96 sites, on the lattice of r²SCAN in our DFT code, with one mean-value k-point, a cutoff of 500 eV and the PAW files B_GW, C_GW_new, O_GW_new and Si. Each run began with a rough one in PBEsol. The form and spin that it starts from were the lowest at this charge in HSE06, in a search of many sites, shapes and spins in our DFT code, on an earlier build, in which this charge is stable for some Fermi levels. That leaves out states whose carrier spreads into the host's bands. Such a search misses a lower form in about 4% of cases. r²SCAN relaxed that start, and moved each light atom (O#2 and B#1) by ±0.02 Å along three axes. The other force constants began as the perfect supercell's in r²SCAN, with guessed springs for new bonds. Those that a local mode needs were then calculated, by further moves along it, until at least 95% of it lay along calculated moves. That analysis is by our own code. To compare methods, the screened hybrid HSE06 and the GGAs PBEsol and RPBE were each set to relax the defect in that cell, and to move one light atom there along its stiffest axis. All keep that one lattice. Each method's own would change its values. There is no dispersion term, spin–orbit coupling, temperature or zero-point expansion of the lattice.", "lab_check": "For modes of heavier atoms, r²SCAN passed a check against 45 measured lines in semiconductors, with none in an oxide. It found no mode for one. Its harmonic values of the rest were 2.0% off on average and 9% at worst, and its changes between defects in one host were 8% off, with the right sign in 269 of the 270 that were over 3%. HSE06 was about 2% off, and PBEsol and RPBE 3 to 4% too low. Over both H and heavier atoms, 45 isotope shifts were 4.6% off. Most of the measured lines were read in abstracts, reviews and tables, and no mode in a gap of the host's bands was among them.", "known_error": "In 95 defects in oxides, nitrides and other crystals with wide gaps, a cell of about twice this size changed local modes by 0.5% on average and 2.6% at most, but for one that relaxed otherwise. A 2×2×2 k-mesh changed those of about 120 defects by 0.2% on average and 3% at most. Harder PAW files at 950 eV changed 115 defects' modes by 0.5% on average and 7% at most. Moving every atom changed three defects' by at most 0.2%. A mode near a band's edge can count as local in one cell and not in another, and one can be missed if it's weakly localised, above all in a gap, or if it lies mostly on a displaced neighbour. Under 1,000 cm⁻¹ HSE06's values, which come from its forces, are now and then rough. ", "definitions": "A local mode here lies outside the perfect crystal's phonon bands (over 1% above their top, or in a gap and 2.5% clear of them), and has at least 30% of its kinetic energy on the light atoms and their neighbours. The defect's other atoms may have modes of their own, which are given apart, and only where they were calculated and lie over 2% above the bands. The point group is that of the atoms within about 3 Å of the defect, to 0.05 Å. Modes that it makes degenerate are given as one, at their mean, since the cell's shape and its k-points can split them, and can lower the point group too. Wavenumbers are harmonic unless they're called anharmonic, and are for each element's commonest isotope. Whether a mode shows in infrared absorption or Raman scattering isn't calculated. A light atom's force constants and own wavenumbers are with every other atom held, along its three principal axes, and aren't lines of a spectrum. Its quartiles are those of the wavenumbers among which its kinetic energy along that axis is shared once all atoms move. Inside the host's bands these are rough, since they rest mostly on the perfect crystal's force constants, and are no sharp lines. A small v is a vacancy.", "notes": ["In the search this charge was stable over less than 0.15 eV of Fermi levels in HSE06, so it may not occur in equilibrium."], "structure_in_r²SCAN": {"shape": "One B lies on a 4-fold site of C, with 4 Si at 1.89 to 1.95 Å. One O lies 0.46 Å from a 4-fold site of C, with 3 Si at 1.81 to 1.89 Å. Those two atoms are 3.20 Å apart.", "point_group": "Cs", "atoms_Å": {"B#1": "0.000 0.000 0.000", "O#2": "-1.891 -1.101 2.340", "Si#3": "-1.567 -2.725 3.072", "Si#4": "-3.136 0.001 3.074", "Si#5": "-1.579 -0.917 0.487", "Si#6": "0.025 1.824 0.574", "Si#7": "1.591 -0.893 0.576", "Si#8": "0.011 0.007 -1.952", "Si#9": "0.253 0.154 3.162"}, "largest_force_left_eV/Å": 0.007}, "electrons_in_r²SCAN": {"net_spin_μB": 1, "moments_in_the_atoms'_spheres_μB": {"O#2": 0.06, "Si#9": 0.24}, "least_gap_within_one_spin_at_the_k_point_eV": 1.18, "energies_of_other_net_spins_above_it_unrelaxed_eV": {"3 μB": 2.86}}, "top_of_the_host's_phonon_bands_in_r²SCAN": "956 cm⁻¹, from the force constants of a perfect cell of 160 sites. Those lack the long-range field of the longest longitudinal optical waves, which may lie higher, or in a gap. Without that field a gap among the optical bands can also close, and a mode in it then isn't listed.", "local_modes": "In r²SCAN none was found about O#2 and B#1, whose motion is shared among the host's own modes, or only weakly localised.", "light_atoms_in_r²SCAN": [{"atom": "O#2", "neighbours_Å": {"Si#3": 1.811, "Si#4": 1.817, "Si#5": 1.888}, "principal_axes": [{"axis": "0.47 -0.88 0.04", "force_constant_eV/Å²": 16.3, "own_wavenumber_cm⁻¹": 526, "quartiles_cm⁻¹": [490, 550, 570]}, {"axis": "-0.46 -0.20 0.87", "force_constant_eV/Å²": 13.0, "own_wavenumber_cm⁻¹": 471, "quartiles_cm⁻¹": [400, 470, 510]}, {"axis": "0.76 0.42 0.50", "force_constant_eV/Å²": 6.63, "own_wavenumber_cm⁻¹": 336, "quartiles_cm⁻¹": [240, 310, 370]}]}, {"atom": "B#1", "neighbours_Å": {"Si#5": 1.89, "Si#6": 1.912, "Si#7": 1.913, "Si#8": 1.952}, "principal_axes": [{"axis": "-0.81 -0.57 -0.14", "force_constant_eV/Å²": 28.8, "own_wavenumber_cm⁻¹": 843, "quartiles_cm⁻¹": [830, 920, 940]}, {"axis": "-0.58 0.82 -0.02", "force_constant_eV/Å²": 27.0, "own_wavenumber_cm⁻¹": 817, "quartiles_cm⁻¹": [820, 890, 930]}, {"axis": "-0.13 -0.06 0.99", "force_constant_eV/Å²": 21.8, "own_wavenumber_cm⁻¹": 734, "quartiles_cm⁻¹": [740, 780, 800]}]}], "own_wavenumber_of_B#1_along_its_stiffest_axis": {"by_method_cm⁻¹": {"r²SCAN": 843, "HSE06": 843, "PBEsol": 829, "RPBE": 838}, "methods'_range_as_%_of_their_mean": 1.7}, "bonds_by_method_Å": {"mean from O#2 to Si#3 and Si#4": {"r²SCAN": 1.814, "HSE06": 1.811, "PBEsol": 1.842, "RPBE": 1.845}, "mean from B#1 to Si#5, Si#6, Si#7 and Si#8": {"r²SCAN": 1.917, "HSE06": 1.919, "PBEsol": 1.915, "RPBE": 1.913}}, "host_crystal": {"primitive_cell_Å": ["3.0779 0.0000 0.0000", "-1.5390 2.6655 0.0000", "0.0000 0.0000 10.0772"], "supercell_matrices": {"96 sites": [[4, 2, 0], [-2, 2, 0], [1, 2, 1]]}}, "run_times": ["r²SCAN relaxation, force constants and local modes, in VASP, in the small cell (96 atoms): 3,941 s on 16 vCPUs (AMD EPYC).", "HSE06 relaxation and displacements, in VASP, in the small cell (96 atoms): 893 s on 32 vCPUs (Intel Xeon).", "PBEsol relaxation and displacements, in VASP, in the small cell (96 atoms): 977 s on 16 vCPUs (AMD EPYC).", "RPBE relaxation and displacements, in VASP, in the small cell (96 atoms): 564 s on 16 vCPUs (Intel Xeon).", "r²SCAN single point at another spin, in VASP, in the small cell (96 atoms): 127 s on 16 vCPUs (AMD EPYC)."]}